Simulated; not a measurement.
{"material": "amorphous As₃₆Ge₁₃Te₅₁", "family": "chalcogenide glasses", "design": {"Ge": 13, "As": 36, "Sb": 0, "Si": 0, "Ga": 0, "chalcogens": {"Te": 100}}, "nominal_atomic_percent": {"As": 36, "Ge": 13, "Te": 51.0}, "method": "One small cell of this glass, which a learned potential quenched from the melt. r²SCAN-D3 in the DFT code relaxed the atoms without spin, in a cell whose volume the potential had set, and HSE06 was run on the result. A gap lies between a cell's highest filled and lowest empty levels at Γ. The gap without tail states leaves about four orbitals per hundred atoms out of each band. The formation energy is from the elements' crystals, with no correction. The quench is many orders of magnitude faster than any real melt's, and the glass has no hydrogen or pores, so a deposited film may be denser or lighter. This composition may crystallise or unmix when it is really melted. In tests r²SCAN-D3 lowered the potential's resting cells by 20 to 75 meV/atom, so the potential's structures are approximate.", "check_against_measurements": "None of these values has been checked against measurements.", "atoms_in_the_cell": {"As": 30, "Ge": 11, "Te": 42}, "shows_crystalline_order": false, "formation_energy_ev_per_atom": 0.087, "r2scan_gap_ev": 0.641, "r2scan_gap_without_tail_states_ev": 1.133, "hse06_gap_ev": 0.888, "hse06_gap_without_tail_states_ev": 1.497, "relaxation": {"converged": true, "steps": 31, "energy_change_ev": -2.703, "largest_force_left_ev_per_angstrom": 0.036}, "structure_from_the_learned_potential": {"cubic_cell_side_angstrom": 13.91, "positions_angstrom": {"As": [[0.539, 3.529, 5.192], [12.392, 0.849, 3.084], [6.202, 1.265, 6.11], [3.352, 12.732, 13.048], [10.725, 10.6, 3.321], [12.219, 1.884, 12.006], [13.167, 12.479, 2.399], [0.195, 1.768, 1.526], [6.111, 6.754, 9.79], [13.834, 4.893, 0.12], [8.12, 5.412, 10.478], [1.165, 4.297, 11.952], [12.884, 0.091, 10.417], [2.153, 6.848, 10.337], [12.942, 3.93, 10.706], [0.119, 8.964, 5.963], [1.358, 1.837, 12.431], [0.239, 2.823, 8.824], [9.411, 13.392, 1.352], [7.943, 12.59, 8.696], [1.426, 13.514, 1.74], [4.978, 11.971, 11.219], [6.995, 9.061, 9.952], [6.212, 13.541, 4.157], [6.501, 10.875, 12.853], [1.295, 0.949, 10.113], [8.969, 10.953, 1.555], [12.162, 1.37, 8.396], [0.523, 6.643, 6.912], [13.817, 7.034, 9.322]], "Ge": [[2.796, 6.584, 7.87], [8.588, 13.878, 3.608], [8.073, 2.856, 1.337], [13.824, 9.52, 9.256], [7.252, 6.114, 2.236], [1.602, 3.249, 2.963], [5.906, 13.694, 9.598], [0.05, 1.096, 4.973], [5.281, 8.769, 13.497], [1.4, 8.321, 12.297], [10.244, 8.024, 8.641]], "Te": [[9.802, 7.346, 11.118], [10.743, 10.271, 13.641], [9.352, 12.932, 10.888], [8.68, 4.568, 8.031], [1.629, 10.427, 7.545], [9.634, 1.769, 11.23], [1.459, 9.137, 3.711], [5.858, 4.228, 1.103], [1.978, 5.459, 1.669], [12.593, 7.143, 3.667], [2.828, 9.132, 0.401], [13.351, 13.476, 6.947], [4.666, 10.146, 9.268], [3.917, 4.276, 7.399], [12.348, 12.536, 13.802], [3.928, 2.169, 3.376], [9.861, 4.051, 13.744], [0.644, 10.668, 11.427], [6.474, 2.251, 10.386], [4.356, 13.904, 7.506], [8.544, 0.791, 7.286], [10.003, 12.32, 5.183], [3.87, 1.394, 13.087], [3.938, 10.395, 4.581], [4.442, 8.137, 6.515], [9.782, 6.224, 1.528], [10.107, 8.288, 4.45], [8.919, 2.537, 3.819], [6.909, 5.516, 4.757], [8.018, 8.767, 7.531], [4.223, 6.116, 4.484], [7.262, 0.57, 0.332], [5.137, 6.488, 12.214], [3.932, 3.376, 9.996], [6.337, 8.511, 1.989], [2.362, 13.782, 4.24], [11.509, 10.307, 8.422], [11.042, 5.816, 7.449], [12.261, 4.366, 4.009], [5.153, 12.009, 0.948], [6.679, 11.214, 5.24], [13.099, 7.289, 13.286]]}}, "structure_relaxed_by_dft": {"cubic_cell_side_angstrom": 13.91, "positions_angstrom": {"As": [[0.5, 3.282, 5.472], [12.631, 0.528, 3.277], [6.05, 1.348, 6.21], [3.051, 13.192, 13.056], [10.927, 11.253, 3.519], [11.898, 1.737, 11.935], [13.629, 12.241, 2.431], [0.288, 1.674, 1.742], [6.445, 6.547, 9.407], [13.444, 4.906, 0.232], [8.423, 5.154, 10.107], [0.631, 4.066, 12.079], [12.599, 13.869, 10.39], [1.955, 6.455, 10.382], [12.51, 3.798, 10.685], [0.144, 9.053, 6.189], [0.91, 1.626, 12.55], [13.909, 2.806, 8.936], [9.324, 13.766, 1.572], [7.547, 12.699, 8.805], [1.744, 13.587, 1.801], [4.169, 12.229, 10.934], [7.301, 8.823, 9.807], [6.142, 13.612, 4.297], [5.915, 11.237, 12.361], [1.012, 0.893, 10.192], [9.063, 11.347, 1.908], [12.048, 1.238, 8.325], [0.536, 6.73, 7.035], [13.73, 7.169, 9.377]], "Ge": [[2.826, 6.658, 7.991], [8.501, 0.268, 3.855], [7.863, 2.92, 1.506], [0.146, 9.633, 9.392], [7.555, 6.39, 1.442], [1.491, 3.261, 3.231], [5.59, 13.862, 9.736], [0.325, 0.826, 5.121], [5.278, 8.816, 12.774], [1.599, 8.052, 12.28], [10.67, 7.916, 8.428]], "Te": [[10.01, 7.062, 10.851], [10.704, 10.554, 13.906], [9.156, 12.756, 10.876], [8.66, 4.948, 7.45], [1.845, 10.455, 7.572], [9.273, 1.444, 11.871], [1.306, 8.922, 3.881], [6.281, 4.537, 0.214], [1.734, 5.315, 1.629], [12.859, 7.449, 3.323], [3.218, 8.286, 0.383], [13.567, 13.335, 7.175], [4.956, 9.751, 8.907], [3.782, 4.249, 7.489], [12.477, 12.633, 0.093], [4.004, 2.798, 3.888], [10.262, 3.39, 0.508], [0.899, 10.48, 11.697], [6.197, 2.422, 10.467], [4.164, 0.109, 7.581], [8.332, 0.943, 7.571], [9.866, 12.675, 5.532], [3.456, 1.89, 13.255], [4.452, 9.763, 4.594], [4.887, 7.942, 6.72], [10.165, 5.999, 1.431], [10.659, 8.782, 4.386], [8.304, 2.894, 4.124], [7.031, 6.243, 4.015], [8.496, 9.11, 7.525], [4.352, 5.734, 3.947], [6.901, 0.631, 0.783], [5.02, 6.493, 11.602], [3.627, 3.362, 10.135], [7.261, 8.797, 0.566], [2.611, 13.647, 4.262], [11.639, 10.35, 8.826], [11.241, 5.682, 6.857], [11.888, 3.337, 4.855], [4.709, 11.904, 0.698], [6.841, 11.277, 5.237], [13.185, 7.328, 13.187]]}}, "run_times": ["a learned potential's quench at 0.5 K/ps in LAMMPS, 4 melts to a run, 4 runs (400 atoms): 5,822 to 5,926 s each on 4 vCPUs (AMD EPYC).", "a learned potential's quench of 6 small cells in LAMMPS (78 atoms): 181 s on 4 vCPUs (AMD EPYC).", "r²SCAN-D3 relaxation, 6 runs (78 to 83 atoms): 235 to 679 s each on 16 vCPUs (Intel Xeon).", "r²SCAN-D3 single point, 6 runs (78 to 83 atoms): 12 to 25 s each on 16 vCPUs (Intel Xeon).", "HSE06 single point, 6 runs (78 to 83 atoms): 36 to 82 s each on 16 vCPUs (Intel Xeon)."]}